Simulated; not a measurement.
{"property": "nucleation of a metal on a surface: a small cluster, flat against heaped", "metal": "Sn", "atoms": 4, "substrate": "monolayer WS₂", "series": ["Sn clusters on monolayer WS₂, by the number of atoms", "Clusters of 4 atoms on monolayer WS₂, by the metal", "Clusters of 4 Sn atoms, by the substrate"], "slab": "It's one free-standing layer. Its cell has 48 atoms.", "method": "Plane-wave PAW DFT, with a dipole correction, a 2×2 k-mesh and 0.03 eV of Gaussian smearing, from which the energies are extrapolated to none. r²SCAN+rVV10 (cutoff 450 eV) chose the structures. PBEsol (420 eV) and rev-vdW-DF2 (420 eV) relaxed those again wherever they give a value, with no wider search. Each of these has its own lattice constant. HSE06+D3(BJ) (420 eV) gives single points on r²SCAN+rVV10's structures. In the DFT code each final energy had a search for lower electronic states with collinear spins, which doesn't try every magnetic order. There is no spin–orbit, zero-point or thermal term, and no vibrations were calculated. The free atom is in each method's lowest state, which needn't be the real atom's.", "search": "The learned potentials PET-MAD-S v1.6.0 and PET-OMat-S v1.0.0 (with D3) and a third one relaxed 450 random, grown and altered starts, and any that split or came within 4.3 Å of its periodic image was dropped. r²SCAN+rVV10 at 450 eV on a 1×1 k-mesh shifted off Γ began to relax 9 of their low structures, and went on with 5, of which 3 had the full settings. A potential also chose some of the relaxations' steps, but every structure here ends on DFT's own forces (at most 0.06 eV/Å, or 0.08 in the other relaxed methods).", "definitions": "A cluster is heaped if an atom sits on top of others, or stands over 1.2 Å above one and clearly further from the slab, so an upright one counts. Any other is called flat, and can be tilted, puckered or even three-dimensional. Either may be a saddle. One under which a bond of the slab has parted counts apart, as reacted. Reactions, alloying and defects weren't searched for. But for their difference, the energies are of the lower of flat and heaped, and a positive binding is a gain.", "known_errors": "This method missed our own marks against measurements. In r²SCAN+rVV10, dimers' binding on metals had a median error of 47% (0.09 eV; always guessing the measured median gives 34%), too strong in 6 of 14, with the right sign in 10 of 11 changes over 0.1 eV. Lone atoms' binding, nearly all on metals, had a median error of 26% (0.53 eV; always guessing the measured median gives 15%), too strong in 21 of 26, with the right sign in 48 of 62 changes over 0.1 eV. Whether the flat cluster of six is the lower gave the observed wetting in 50 of 59 pairs, and wrongly said 'wets' in 9 and 'does not wet' in 0, while guessing that metals alone are wetted gets 50. No nitride, silica or passivated face was among these. A search of twice the effort from another seed, on 25 random pairs of this sort, ended over 0.1 eV lower for 8 of 129 structures and as much higher for 1 (by at most 1.2 eV, or 11% of that one's binding against free atoms). It found 6 forms that the first hadn't, and missed 3. With a denser mesh (and a metal one layer thicker) or a wider sheet, the binding per atom of 12 clusters of four against free atoms moved by at most 0.09 eV (2%). Heaped less flat moved by at most 0.11 eV (10% of its mean size), but for one case whose new search missed the lowest heap, by 2.0 eV.", "doubts": ["Some of these results are doubtful; see the notes after them."], "note": "Its flat form's atoms differ in height by 0.9 Å, so that form isn't a level layer.", "energies_eV": {"heaped less flat, for the whole cluster (positive if flat is lower)": {"r²SCAN+rVV10": 0.4, "PBEsol": 0.02, "HSE06+D3(BJ)": 0.68}, "binding per atom, against lone adatoms": {"r²SCAN+rVV10": 1.48, "PBEsol": 1.6, "rev-vdW-DF2": 1.48, "HSE06+D3(BJ)": 1.45}, "binding of the last atom, against a lone adatom": {"r²SCAN+rVV10": 2.36, "PBEsol": 2.41, "rev-vdW-DF2": 2.32}, "binding per atom, against free atoms": {"r²SCAN+rVV10": 2.49, "PBEsol": 2.63, "rev-vdW-DF2": 2.51, "HSE06+D3(BJ)": 2.65}, "binding against two clusters, of 2 and 2 atoms": {"r²SCAN+rVV10": 2.64, "PBEsol": 2.53, "rev-vdW-DF2": 2.37, "HSE06+D3(BJ)": 2.41}}, "agreement_on_the_sign": {"heaped less flat, for the whole cluster (positive if flat is lower)": "too close to tell, as a value is within 0.05 eV of zero", "binding per atom, against lone adatoms": "all 4 DFT methods agree"}, "changes_of_form": ["In rev-vdW-DF2 the heaped cluster became flat."], "structures_in_r²SCAN+rVV10": {"surface_cell_ang": [[12.68, 0.0], [6.34, 10.98]], "flat": {"shape": "planar", "raised_atoms": 0, "distances_between_neighbours_ang": [2.81, 2.81, 2.87, 2.87, 2.98], "each_atom's_nearest_in_the_slab_ang": ["S 3.26", "S 3.26", "S 3.84", "S 2.87"], "heights_over_the_clean_slab's_highest_atom_but_H_ang": [3.2, 3.21, 3.72, 2.86], "largest_move_of_a_slab_atom_but_H_ang": 0.02, "bader_charge_e": 0.24, "atoms'_Hirshfeld_moments_muB": [0.0, 0.0, 0.0, 0.0], "moment_of_the_cell_muB": 0.0, "highest_filled_and_lowest_empty_level_on_the_mesh_from_the_vacuum_eV": [-4.96, -3.98], "binding_within_the_cluster_lifted_off_and_frozen_eV": 9.09, "binding_of_that_frozen_cluster_to_the_slab_eV": 0.87, "distance_to_its_periodic_image_ang": 8.9, "atoms_from_its_middle_ang": ["Sn 0.76 1.28 -0.05", "Sn -0.72 -1.31 -0.04", "Sn 2.04 -1.17 0.48", "Sn -2.09 1.20 -0.39"], "nearest_slab_atoms_ang": ["S -1.89 1.09 -3.25", "S 1.28 1.10 -3.26", "S -0.31 -1.66 -3.26"]}, "heaped": {"shape": "planar", "raised_atoms": 2, "distances_between_neighbours_ang": [2.82, 2.83, 2.83, 2.84, 2.98], "each_atom's_nearest_in_the_slab_ang": ["S 3.50", "S 3.69", "S 5.87", "S 6.00"], "heights_over_the_clean_slab's_highest_atom_but_H_ang": [3.26, 3.35, 5.81, 5.9], "largest_move_of_a_slab_atom_but_H_ang": 0.01, "bader_charge_e": 0.14, "atoms'_Hirshfeld_moments_muB": [0.0, 0.0, 0.0, 0.0], "moment_of_the_cell_muB": 0.0, "highest_filled_and_lowest_empty_level_on_the_mesh_from_the_vacuum_eV": [-5.12, -3.93], "binding_within_the_cluster_lifted_off_and_frozen_eV": 9.11, "binding_of_that_frozen_cluster_to_the_slab_eV": 0.45, "distance_to_its_periodic_image_ang": 9.1, "atoms_from_its_middle_ang": ["Sn -1.06 1.72 -1.32", "Sn 0.61 -0.57 -1.23", "Sn -0.62 0.56 1.23", "Sn 1.07 -1.70 1.32"], "nearest_slab_atoms_ang": ["S -1.48 0.51 -4.58", "S 1.70 0.52 -4.58", "S 0.11 -2.23 -4.57", "S 0.11 3.26 -4.57"]}}, "states_in_HSE06+D3(BJ)": {"flat": {"moment_of_the_cell_muB": 0.0, "highest_filled_and_lowest_empty_level_on_the_mesh_from_the_vacuum_eV": [-5.01, -3.77]}, "heaped": {"moment_of_the_cell_muB": 0.0, "highest_filled_and_lowest_empty_level_on_the_mesh_from_the_vacuum_eV": [-5.3, -3.71]}, "clean slab": {"band_edges_from_the_vacuum_on_a_3x3_mesh_through_Gamma_eV": [-6.12, -3.79]}, "D3's_part_of_heaped_less_flat_which_can_jump_with_coordination_eV": 0.65}, "beyond_DFT": "RPA single points on r²SCAN+rVV10's structures put the heaped cluster +0.30 eV from the flat one. They take PBEsol's orbitals without spin, a cutoff of 570 eV, a screening cutoff of 300 eV and the same k-mesh, and their convergence in those wasn't tested.", "lone_adatom": {"binding_against_the_free_atom_eV": {"r²SCAN+rVV10": 1.01, "PBEsol": 1.02, "rev-vdW-DF2": 1.03, "HSE06+D3(BJ)": 1.21}, "in_r²SCAN+rVV10": {"each_atom's_nearest_in_the_slab_ang": ["S 2.57"], "heights_over_the_clean_slab's_highest_atom_but_H_ang": [2.55], "largest_move_of_a_slab_atom_but_H_ang": 0.02, "bader_charge_e": 0.27, "atoms'_Hirshfeld_moments_muB": [1.4], "moment_of_the_cell_muB": 2.0, "highest_filled_and_lowest_empty_level_on_the_mesh_from_the_vacuum_eV": [-4.58, -3.66]}}, "free_atom's_unpaired_electrons": {"r²SCAN+rVV10": 2.0, "PBEsol": 2.0, "rev-vdW-DF2": 2.0, "HSE06+D3(BJ)": 2.0}, "clean_slab_in_r²SCAN+rVV10": {"band_edges_from_the_vacuum_on_a_3x3_mesh_through_Gamma_eV": [-5.95, -3.98]}, "other_runs": "Those of the lone adatom, the clean slab and the other references are in this pair's record of two atoms, and each smaller cluster's in its own.", "notes_on_the_results": {"doubts": ["The program questioned the state or energy of the free atom in PBEsol (fractionally_occupied_shell) and the free atom in rev-vdW-DF2 (fractionally_occupied_shell)."]}, "run_times": ["relaxations with a learned potential, and not DFT, 5 runs (52 atoms): 1 to 11 s each on one shared H100.", "search for a cluster's structures on the learned potential PET-MAD-S v1.6.0 (52 atoms): 153 s on 8 vCPUs (AMD EPYC).", "search for a cluster's structures on the learned potential PET-OMat-S v1.0.0 (52 atoms): 234 s on 8 vCPUs (AMD EPYC).", "r²SCAN+rVV10 points of a first look at a cluster, in the DFT code, 3 runs (52 atoms): 108 to 172 s each on 8 vCPUs (AMD EPYC, Intel Xeon).", "r²SCAN+rVV10 points of a first look at a cluster (first steps chosen on PET-MAD-S v1.6.0, corrected to them), in the DFT code, 4 runs (52 atoms): 64 to 275 s each on 8 vCPUs (AMD EPYC, AMD EPYC 9755, Intel Xeon).", "r²SCAN+rVV10 points of a first look at a cluster (first steps chosen on PET-OMat-S v1.0.0, corrected to them), in the DFT code, 2 runs (52 atoms): 199 to 280 s each on 8 vCPUs (Intel Xeon).", "r²SCAN+rVV10 points that relax a cluster, in the DFT code, 2 runs (52 atoms): 48 to 50 s each on 8 vCPUs (Intel Xeon).", "r²SCAN+rVV10 points that relax a cluster (first steps chosen on PET-OMat-S v1.0.0, corrected to them), in the DFT code (52 atoms): 152 s on 8 vCPUs (Intel Xeon).", "r²SCAN+rVV10 points that relax a cluster (first steps chosen on PET-MAD-S v1.6.0, corrected to them), in the DFT code (52 atoms): 98 s on 8 vCPUs (Intel Xeon).", "r²SCAN+rVV10 points that relax a cluster, with the search for lower states (first steps chosen on PET-OMat-S v1.0.0, corrected to them), in the DFT code (52 atoms): 593 s on 16 vCPUs (AMD EPYC 9755).", "r²SCAN+rVV10 points that relax a cluster, with the search for lower states (first steps chosen on PET-MAD-S v1.6.0, corrected to them), in the DFT code (52 atoms): 364 s on 16 vCPUs (Intel Xeon 6975P-C).", "r²SCAN+rVV10 points that relax a cluster, with the search for lower states, in the DFT code (52 atoms): 341 s on 16 vCPUs (Intel Xeon).", "PBEsol points that relax a cluster, with the search for lower states (first steps chosen on PET-OMat-S v1.0.0, corrected to them), in the DFT code (52 atoms): 129 s on 16 vCPUs (Intel Xeon 6975P-C).", "rev-vdW-DF2 points that relax a cluster, with the search for lower states (first steps chosen on PET-OMat-S v1.0.0, corrected to them), in the DFT code (52 atoms): 177 s on 16 vCPUs (Intel Xeon 6975P-C).", "HSE06+D3(BJ) single point of a cluster on its slab, with the search for lower states, in the DFT code, 2 runs (52 atoms): 423 to 1,079 s each on 32 vCPUs (AMD EPYC, AMD EPYC 9755).", "r²SCAN+rVV10 single points of a cluster lifted off its slab, with the search for lower states, in the DFT code, 2 runs (4 atoms): 93 to 179 s each on 8 vCPUs (Intel Xeon).", "PBEsol points that relax a cluster, with the search for lower states, in the DFT code, 2 runs (52 atoms): 84 to 175 s each on 16 vCPUs (Intel Xeon 6975P-C).", "rev-vdW-DF2 points that relax a cluster, with the search for lower states, in the DFT code, 2 runs (52 atoms): 167 to 272 s each on 16 vCPUs (Intel Xeon 6975P-C).", "RPA single points on PBEsol's orbitals in the DFT code (52 atoms): 6,285 s on one H100."]}